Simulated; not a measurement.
{"material": "Cmcm InBr(010) on F-43m GaSb(110)", "family": "junctions of semiconductors and insulators", "design": {"substrate": "GaSb", "film": "InBr", "fit": 1}, "method": "One abrupt interface between two stoichiometric slabs in vacuum, at 0 K, with the film strained to the substrate. Indices are on the axes of each space group's standard setting. Each crystal was relaxed beforehand in r²SCAN+rVV10 in VASP. The learned potential PET-MAD ranked its faces and endings, and with D3 chose the arrangement, and but for magnetic metals and some other magnets set the film's thinning and inner displacements and each slab's far face, which DFT holds as they are. r²SCAN+rVV10 in our DFT code (PAW, 480 eV, dipole correction) relaxed up to 6 Å on each side of the interface, and the same atoms of each slab alone, for up to three pairs of endings. The values are those of the pair with the highest work of separation less the cost of its two cuts, which is the potential's less what the bare slabs gain in DFT. Band edges are those of the unstrained bulk crystals in HSE06, plus any spin–orbit shift from r²SCAN in VASP, lined up by the atoms' potentials in each slab's middle, and followed to the interface along any field there.", "check_against_measurements": {"summary": "The valence offsets were compared with published measurements on 103 pairs, whatever face was measured, and the conduction offsets on 40, many of them derived from measured gaps. They were 0.91 and 0.93 eV off (root mean square). Half of the valence offsets were within 0.38 eV, but 19 missed by over 1 eV, and the worst by 3.9 eV. Sorted afterwards, those with a face that is said to be made neutral by a partly filled plane, or with a warning of a field, did no better than predicting no change, and those with a gap of over 6 eV were about 1.2 eV off. The work and the dipole are unchecked. About a fifth of the library was added after this comparison: most of its magnets, ordered alloys and semimetals, every crystal of over 24 atoms, and those with Pr, Nd or a noble gas.", "properties": {"valence offset": {"bar": "missed, with a mean error in a change of 0.92 eV, against a bar of 0.35 and 1.76 for predicting no change", "least_change_taken_as_resolved": "0.95 eV"}, "conduction offset": {"bar": "missed, with a mean error in a change of 0.70 eV, against a bar of 0.35 and 1.42 for predicting no change", "least_change_taken_as_resolved": "0.95 eV"}}}, "known_limit": "Our DFT code often warns that a k-mesh, which is shifted off Γ, lacks the crystal's symmetry. For 107 bulk crystals with that warning, the HSE06 gaps were within 0.1 eV of VASP's. Its effect on the slabs is untested.", "warnings": ["Nothing tests how far the two crystals would react in time, or whether this interface could be grown. Other faces, endings or oxygen contents can give very different values."], "caution": "Some of these results are doubtful; see the notes after them.", "substrate": {"formula": "GaSb", "space_group": "F-43m", "lattice_lengths_A": [6.11, 6.11, 6.11], "face": "(110)", "cells_in_the_ending": 1, "outer_planes_before_relaxing": "GaSb, GaSb at 2.2 Å", "on_the_relaxed_bare_face": "each element's outermost atom lies at a depth of 0.0 Å for Sb and 0.8 Å for Ga", "hse06_gap_eV": 0.61, "r2scan_rvv10_gap_without_spin_orbit_coupling_eV": 0.49, "spin_orbit_coupling_included": true, "bare_ionisation_energy_eV": 4.57, "bare_electron_affinity_eV": 3.95}, "film": {"formula": "InBr", "space_group": "Cmcm", "lattice_lengths_A": [4.499, 12.216, 4.54], "face": "(010)", "cells_in_the_ending": 1, "outer_planes_before_relaxing": "In, Br at 0.6 Å, Br at 3.0 Å", "on_the_relaxed_bare_face": "each element's outermost atom lies at a depth of 0.0 Å for In and 0.7 Å for Br", "note": "The lattice lengths are the unstrained crystal's, and the bare levels the strained film's.", "hse06_gap_eV": 1.31, "r2scan_rvv10_gap_without_spin_orbit_coupling_eV": 1.1, "spin_orbit_coupling_included": true, "bare_ionisation_energy_eV": 4.46, "bare_electron_affinity_eV": 3.15}, "fit": "4 cells of InBr(010) on 3 of GaSb(110), with [10-1] along [001], in 79.2 Å² and 130 atoms; the film is strained by +1.4% and −4.4% in the plane and +1.5% along its normal", "values": {"valence_offset_eV": -0.46, "conduction_offset_eV": 0.23, "work_of_separation_J_per_m2": 0.38, "shortest_distance_across_A": 2.6, "interface_dipole_eV": -0.57, "alignment": "straddling (type I), with the lower conduction edge in GaSb and the higher valence edge in GaSb"}, "standard_errors": {}, "definitions": {"valence_offset_eV": "The film's valence edge less the substrate's.", "conduction_offset_eV": "The film's conduction edge less the substrate's.", "work_of_separation_J_per_m2": "The energy to part the interface into two relaxed slabs, with the film still strained.", "shortest_distance_across_A": "The shortest distance between an atom of the substrate and one of the film.", "interface_dipole_eV": "How far joining raises the film's levels against the substrate's, from where a common vacuum level puts them."}, "search": ["the learned potential PET-MAD, with D3's dispersion, relaxed 32 placings, and has a work of separation of 0.36 J/m² for this one", "GaSb ends, before relaxing and in one cell of its face, in GaSb, GaSb at 2.2 Å", "InBr ends, before relaxing and in one cell of its face, in In, Br at 0.6 Å, Br at 3.0 Å"], "other_endings": [], "bonding": "shortest distance across 2.60 Å (Br–Ga, the film's atom first); contacts within 1.17 times their covalent radii and 0.7 Å of both atoms' shortest: Br–Ga 1.3 per nm² at 2.60 Å, In–Ga 2.5 per nm² at 2.74–2.76 Å, In–Sb 2.5 per nm² at 3.05–3.09 Å", "structure": {"cell_A": [[0.0, 6.11, 0.0], [-12.961, 0.0, 0.0], [0.0, 0.0, 60.48]], "symbols": "Ga Sb Ga Sb Ga Sb Ga Sb Ga Sb Ga Sb Ga Sb Ga Sb Ga Sb Ga Sb Ga Sb Ga Sb Ga Sb Ga Sb Ga Sb Ga Sb Ga Sb Ga Sb Ga Sb Ga Sb Ga Sb Ga Sb Ga Sb Ga Sb Ga Sb Ga Sb Ga Sb Ga Sb Ga Sb Ga Sb Ga Sb Ga Sb Ga Sb In Br Br In In Br Br In In Br Br In In Br Br In In Br Br In In Br Br In In Br Br In In Br Br In In Br Br In In Br Br In In Br Br In In Br Br In In Br Br In In Br Br In In Br Br In In Br Br In", "substrate_atoms": 66, "positions_from_the_learned_potential_A": [[-4.33, 0.46, 7.44], [-6.49, 1.74, 6.66], [-6.48, 3.03, 9.0], [-4.32, 4.57, 9.12], [-8.64, 0.01, 11.27], [-6.48, 1.55, 11.23], [-6.48, 3.05, 13.41], [-8.64, 4.58, 13.41], [-8.64, 0.0, 15.57], [-6.48, 1.53, 15.57], [-6.48, 3.05, 17.73], [-8.64, 4.58, 17.73], [-8.64, 0.0, 19.89], [-6.48, 1.53, 19.89], [-6.48, 3.05, 22.05], [-8.64, 4.58, 22.05], [-8.64, 6.09, 24.24], [-6.48, 1.53, 24.22], [-6.47, 3.08, 26.38], [-8.65, 4.57, 26.41], [-8.56, 0.25, 28.37], [-6.49, 1.85, 28.69], [-0.01, 0.46, 7.44], [-2.17, 1.74, 6.66], [-2.16, 3.03, 9.0], [-12.96, 4.57, 9.12], [-4.32, 0.01, 11.27], [-2.16, 1.55, 11.23], [-2.16, 3.05, 13.41], [-4.32, 4.58, 13.41], [-4.32, 0.0, 15.57], [-2.16, 1.53, 15.57], [-2.16, 3.05, 17.73], [-4.32, 4.58, 17.73], [-4.32, 0.0, 19.89], [-2.16, 1.53, 19.89], [-2.16, 3.05, 22.05], [-4.32, 4.58, 22.05], [-4.32, 0.01, 24.2], [-2.17, 1.52, 24.22], [-2.14, 3.0, 26.42], [-4.28, 4.58, 26.34], [-4.46, 0.25, 28.28], [-2.12, 1.62, 28.7], [-8.65, 0.46, 7.44], [-10.81, 1.74, 6.66], [-10.8, 3.03, 9.0], [-8.64, 4.57, 9.12], [-12.96, 0.01, 11.27], [-10.8, 1.55, 11.23], [-10.8, 3.05, 13.41], [0.0, 4.58, 13.41], [0.0, 0.0, 15.57], [-10.8, 1.53, 15.57], [-10.8, 3.05, 17.73], [0.0, 4.58, 17.73], [0.0, 0.0, 19.89], [-10.8, 1.53, 19.89], [-10.8, 3.05, 22.05], [0.0, 4.58, 22.05], [-12.95, 0.02, 24.18], [-10.78, 1.54, 24.22], [-10.82, 3.0, 26.44], [-0.01, 4.55, 26.28], [-0.04, 6.09, 28.4], [-10.85, 1.53, 28.65], [-9.56, 4.81, 53.82], [-9.55, 1.77, 53.14], [-6.31, 1.78, 50.79], [-9.57, 1.76, 50.13], [-7.95, 3.29, 47.57], [-7.94, 0.24, 46.92], [-7.94, 3.29, 44.55], [-7.95, 0.23, 43.91], [-9.57, 4.82, 41.37], [-9.56, 1.77, 40.72], [-6.32, 1.76, 38.36], [-9.57, 1.76, 37.71], [-7.8, 3.12, 34.94], [-7.47, 5.94, 33.66], [-8.58, 2.8, 31.86], [-8.33, 5.49, 31.01], [-3.08, 4.81, 53.82], [-3.07, 1.77, 53.14], [-12.79, 1.78, 50.79], [-3.09, 1.76, 50.13], [-1.47, 3.29, 47.57], [-1.46, 0.24, 46.92], [-1.46, 3.29, 44.55], [-1.47, 0.23, 43.91], [-3.09, 4.82, 41.37], [-3.08, 1.77, 40.72], [-12.8, 1.76, 38.36], [-3.09, 1.76, 37.71], [-1.41, 3.27, 35.3], [-1.12, 0.44, 34.68], [-1.96, 3.89, 32.41], [-0.52, 3.94, 30.06], [-12.8, 1.76, 53.82], [-12.79, 4.82, 53.14], [-9.55, 4.83, 50.79], [-12.81, 4.82, 50.13], [-11.19, 0.24, 47.57], [-11.18, 3.29, 46.92], [-11.18, 0.24, 44.55], [-11.19, 3.29, 43.91], [-12.81, 1.77, 41.37], [-12.8, 4.82, 40.72], [-9.56, 4.82, 38.36], [-12.81, 4.82, 37.71], [-11.14, 0.12, 35.16], [-11.37, 3.13, 34.54], [-11.09, 5.97, 32.12], [-11.4, 2.58, 31.55], [-6.32, 1.76, 53.82], [-6.31, 4.82, 53.14], [-3.07, 4.83, 50.79], [-6.33, 4.82, 50.13], [-4.71, 0.24, 47.57], [-4.7, 3.29, 46.92], [-4.7, 0.24, 44.55], [-4.71, 3.29, 43.91], [-6.33, 1.77, 41.37], [-6.32, 4.82, 40.72], [-3.08, 4.82, 38.36], [-6.33, 4.82, 37.71], [-4.15, 5.91, 33.57], [-4.87, 3.07, 34.61], [-4.9, 4.97, 30.43], [-4.32, 2.15, 31.26]], "relaxed_positions_A": [[-4.33, 0.46, 7.44], [-6.49, 1.74, 6.66], [-6.48, 3.03, 9.0], [-4.32, 4.57, 9.12], [-8.64, 0.01, 11.27], [-6.48, 1.55, 11.23], [-6.48, 3.05, 13.41], [-8.64, 4.58, 13.41], [-8.64, 0.0, 15.57], [-6.48, 1.53, 15.57], [-6.48, 3.05, 17.73], [-8.64, 4.58, 17.73], [-8.64, 0.0, 19.89], [-6.48, 1.53, 19.89], [-6.48, 3.05, 22.05], [-8.64, 4.58, 22.05], [-8.64, 6.1, 24.24], [-6.47, 1.53, 24.23], [-6.44, 3.08, 26.38], [-8.62, 4.55, 26.41], [-8.52, 0.21, 28.36], [-6.48, 1.86, 28.7], [-0.01, 0.46, 7.44], [-2.17, 1.74, 6.66], [-2.16, 3.03, 9.0], [-12.96, 4.57, 9.12], [-4.32, 0.01, 11.27], [-2.16, 1.55, 11.23], [-2.16, 3.05, 13.41], [-4.32, 4.58, 13.41], [-4.32, 0.0, 15.57], [-2.16, 1.53, 15.57], [-2.16, 3.05, 17.73], [-4.32, 4.58, 17.73], [-4.32, 0.0, 19.89], [-2.16, 1.53, 19.89], [-2.16, 3.05, 22.05], [-4.32, 4.58, 22.05], [-4.31, 0.01, 24.19], [-2.16, 1.53, 24.22], [-2.12, 3.0, 26.42], [-4.26, 4.6, 26.35], [-4.44, 0.27, 28.29], [-2.09, 1.65, 28.73], [-8.65, 0.46, 7.44], [-10.81, 1.74, 6.66], [-10.8, 3.03, 9.0], [-8.64, 4.57, 9.12], [-12.96, 0.01, 11.27], [-10.8, 1.55, 11.23], [-10.8, 3.05, 13.41], [0.0, 4.58, 13.41], [0.0, 0.0, 15.57], [-10.8, 1.53, 15.57], [-10.8, 3.05, 17.73], [0.0, 4.58, 17.73], [0.0, 0.0, 19.89], [-10.8, 1.53, 19.89], [-10.8, 3.05, 22.05], [0.0, 4.58, 22.05], [-12.95, 0.03, 24.18], [-10.78, 1.54, 24.22], [-10.81, 3.01, 26.43], [0.01, 4.56, 26.29], [-0.02, 6.08, 28.44], [-10.8, 1.51, 28.63], [-9.59, 4.84, 53.78], [-9.58, 1.79, 53.1], [-6.34, 1.8, 50.75], [-9.6, 1.79, 50.1], [-7.98, 3.32, 47.53], [-7.97, 0.26, 46.88], [-7.97, 3.31, 44.52], [-7.98, 0.26, 43.87], [-9.6, 4.84, 41.33], [-9.59, 1.79, 40.68], [-6.35, 1.79, 38.32], [-9.6, 1.78, 37.67], [-7.84, 3.18, 34.95], [-7.46, 5.95, 33.53], [-8.67, 2.81, 31.87], [-8.38, 5.44, 30.98], [-3.11, 4.84, 53.78], [-3.1, 1.79, 53.1], [-12.82, 1.8, 50.75], [-3.12, 1.79, 50.1], [-1.5, 3.32, 47.53], [-1.49, 0.26, 46.88], [-1.49, 3.31, 44.52], [-1.5, 0.26, 43.87], [-3.12, 4.84, 41.33], [-3.11, 1.79, 40.68], [-12.83, 1.79, 38.32], [-3.12, 1.78, 37.67], [-1.4, 3.26, 35.29], [-1.08, 0.44, 34.6], [-2.05, 3.87, 32.41], [-0.61, 3.99, 30.11], [-12.83, 1.78, 53.78], [-12.82, 4.84, 53.1], [-9.58, 4.85, 50.75], [-12.84, 4.84, 50.1], [-11.22, 0.26, 47.53], [-11.21, 3.32, 46.88], [-11.21, 0.26, 44.52], [-11.22, 3.31, 43.87], [-12.84, 1.79, 41.33], [-12.83, 4.84, 40.68], [-9.59, 4.84, 38.32], [-12.84, 4.84, 37.67], [-11.14, 0.12, 35.16], [-11.42, 3.15, 34.48], [-11.08, 5.97, 32.12], [-11.47, 2.51, 31.43], [-6.35, 1.78, 53.78], [-6.34, 4.84, 53.1], [-3.1, 4.85, 50.75], [-6.36, 4.84, 50.1], [-4.74, 0.26, 47.53], [-4.73, 3.32, 46.88], [-4.73, 0.26, 44.52], [-4.74, 3.31, 43.87], [-6.36, 1.79, 41.33], [-6.35, 4.84, 40.68], [-3.11, 4.84, 38.32], [-6.36, 4.84, 37.67], [-4.13, 5.92, 33.7], [-4.93, 3.06, 34.59], [-4.9, 4.95, 30.41], [-4.39, 2.1, 31.29]], "largest_force_eV_per_A": 0.035}, "notes_on_the_results": {"warnings": ["The joined cell has rearranged, moving an atom of In in InBr by 2.9 Å, and another search could end elsewhere.", "The crystals have begun to react or mix, and the values include that. These atoms have lost at least half of their shortest bonds to their own crystal, and are bonded to the other: 1 In of InBr (from Br to Ga)."]}, "run_times": ["structure search with the learned potential PET-MAD and D3 (130 atoms): 239 s on 16 vCPUs (AMD EPYC).", "r²SCAN+rVV10 potentials and edges of a bulk crystal in our DFT code, 2 runs (2 to 4 atoms): 4 to 7 s each on 16 vCPUs (AMD EPYC).", "HSE06 band edges of a bulk crystal in our DFT code, 2 runs (2 to 4 atoms): 8 s each on 16 vCPUs (AMD EPYC).", "r²SCAN+rVV10 relaxation of a slab in our DFT code, 3 runs (64 to 130 atoms): 31 to 447 s each on 16 vCPUs (AMD EPYC, Intel Xeon).", "r²SCAN+rVV10 single point of a slab in our DFT code, 3 runs (64 to 130 atoms): 35 to 187 s each on 16 vCPUs (AMD EPYC)."]}